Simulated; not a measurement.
{"property": "how strain changes a point defect's energies", "host": "silicon", "formula": "Si", "defect": "Pt on a site of Si paired with a vacancy of Si", "symbol": "Pt_Si–v_Si", "method": "Plane-wave PAW DFT, in a supercell of 256 sites with one k-point away from Γ, Gaussian smearing of 0.01 eV and no symmetry, at 0 K and without vibrations, dispersion or spin–orbit coupling. Each charge starts from its own lowest site, structure and spin, which a search of many sites, rebonded shapes and random moves had found in r²SCAN and HSE06, without strain and with an older build. HSE06 relaxed the atoms to 0.005 eV/Å without strain, and to 0.01 at each strain of the series. DD-r²SCAN and r²SCAN each moved the atoms again, without strain. Each method has its own lattice and elastic constants, and its cutoff's middle is 390 eV in HSE06, 570 eV in DD-r²SCAN and 570 eV in r²SCAN. DD-r²SCAN is a dielectric-dependent global hybrid on r²SCAN, whose 8.5% of exact exchange is the inverse of r²SCAN's optical permittivity. G₀W₀ gives only the slope of the host's gap, on r²SCAN's orbitals and lattice and among 6×6×6 k-points, and warned that its gap or screening isn't converged. Each relaxed cell was searched for lower electronic states. A strained one starts from the unstrained structure and magnetic order, so another form may come lower under strain. Dipoles come from the stress less the perfect supercell's, averaged over the defect's own symmetry. Charged formation energies have Kumagai and Oba's correction, with r²SCAN's static permittivity and its slope in the strain. Their dipoles take the band edge's own slope, in place of the program's estimated offset.", "known_error": "Against measurements, and as a share of their mean size, HSE06 missed the volumes of 12 dopants in Si, Ge, GaAs and diamond by 20% on average, the pressure shifts of 16 levels in Si, Ge, GaAs and InP by 19%, and the traceless dipoles of 6 defects in Si and diamond by 26%, with every clear sign right. Most of those levels' shifts are largely the band's own. No other host was checked, and so no oxide or nitride.", "definitions": "Strain and stress are positive in tension. The conventional cell's a lies along x and its b in the plane of x and y, and tensors are listed as xx, yy, zz, yz, xz and xy. The elastic dipole is minus the formation energy's slope in the strain, with the atoms' chemical potentials fixed. The relaxation volume is that energy's slope in the pressure, where 1 Å³ is 6.24 meV/GPa. It's the crystal's change of volume at a fixed number of sites. An atom's listed neighbours are only its nearest, and may leave out bonds that are over about a tenth longer. So these volumes and the series leave out the new site that a vacancy's atom may take elsewhere, which its formation volume and enthalpy would include. A charged defect's values depend on where its electrons go, and have the Fermi level tied to the valence band's top unless they name the conduction band. Where a strain splits either edge, dipoles and slopes take its mean, while the series takes the highest valence state and the lowest conduction one. Under biaxial strain the crystal is a film on the named plane with a free face, and under uniaxial stress a bar along the named direction with free sides, both by linear elasticity. Slopes are for the printed orientation under each equivalent plane or direction. The series takes at each sign the one that lowers the energy most, as if the defect could turn.", "notes": [], "host_crystal": {"space_group": "Fd-3m", "a_b_c_Å": {"HSE06": [5.439, 5.439, 5.439], "DD-r²SCAN": [5.438, 5.438, 5.438], "r²SCAN": [5.444, 5.444, 5.444]}, "volume_per_atom_Å3": {"HSE06": 20.11, "DD-r²SCAN": 20.1, "r²SCAN": 20.17}, "bulk_modulus_GPa": {"HSE06": 98, "DD-r²SCAN": 99, "r²SCAN": 97}, "elastic_constants_in_HSE06_GPa": {"C11": 169, "C12": 63, "C44": 81}, "band_gap_eV": {"HSE06": 1.14, "DD-r²SCAN": 1.13, "r²SCAN": 0.77}, "gap_under_pressure_meV_per_GPa": {"HSE06": -17.8, "DD-r²SCAN": -17.0, "r²SCAN": -17.7, "G₀W₀": -15.4}, "dipole_to_add_per_unit_charge_for_the_conduction_band_in_HSE06_eV": [-1.7, -1.7, -1.7, 0.0, 0.0, 0.0]}, "states": [{"charge": -2, "net_spin_μB": 0, "structure_in_HSE06": {"point_group_within_0.04_Å": "-3m", "in_words": "One Pt lies between the sites, with 6 Si at 2.55 Å. A site of Si, which in the perfect crystal has 4 neighbours at a mean 2.35 Å, is empty, with 3 Si at 2.01 Å from its middle. A second has the same distances. The host's other largest moves are Si by 0.42 Å, Si by 0.42 Å, Si by 0.42 Å and Si by 0.42 Å.", "nearest_atoms_Å": ["Pt 0.00 0.00 0.00", "Si -1.74 1.74 0.66", "Si 1.74 -1.74 -0.66", "Si -1.74 -0.66 -1.74", "Si 0.66 1.74 -1.74", "Si -0.66 -1.74 1.74", "Si 1.74 0.66 1.74"]}, "Bader_charges_and_volumes_in_HSE06": "Pt -1.08 e and 24.7 Å³", "elastic_dipole_eV": {"HSE06": [-25.3, -25.3, -25.3, 7.2, -7.2, 7.2], "DD-r²SCAN": [-24.9, -24.9, -24.9, 7.3, -7.3, 7.3], "r²SCAN": [-24.3, -24.3, -24.3, 7.1, -7.1, 7.1]}, "relaxation_volume_Å3": {"HSE06": -41.3, "DD-r²SCAN": -40.4, "r²SCAN": -40.2}, "relaxation_volume_with_the_Fermi_level_at_the_conduction_band_Å3": {"HSE06": -35.7, "DD-r²SCAN": -34.9, "r²SCAN": -34.6}, "slopes_of_the_formation_energy": {"meV_per_%_of_biaxial_strain": {"(0 0 1), (0 1 0), (1 0 0)": {"HSE06": 318, "DD-r²SCAN": 315, "r²SCAN": 308}}, "meV_per_%_of_strain_under_uniaxial_stress": {"[1 1 0], [1 0 -1], [0 1 1]": {"HSE06": 72, "DD-r²SCAN": 70, "r²SCAN": 69}, "[1 -1 0], [1 0 1], [0 1 -1]": {"HSE06": 226, "DD-r²SCAN": 225, "r²SCAN": 220}}}}], "agreement_of_the_methods": "Each of the defect's volumes and slopes has 3 methods. Of the 5 that aren't close to zero, they agree on every sign, and their range is a median 3% of the largest size.", "series_in_HSE06": {"hydrostatic_pressure": {"volume_change_%": [-1.5, 0.0, 1.5], "pressure_GPa": [1.52, 0.0, -1.42], "band_gap_eV": [1.109, 1.136, 1.162], "charge_-2": {"change_in_formation_energy_meV": [-391, 0, 370], "mean_distance_from_Pt_to_its_6_nearest_Si_Å": [2.534, 2.551, 2.568], "mean_distance_from_an_empty_site_of_Si_to_its_neighbours_less_any_that_has_left_its_site_Å": [1.998, 2.014, 2.029]}}, "biaxial_strain_on_(0 0 1)_unless_another_is_named": {"strain_%": [-2.0, -1.0, 0.0, 1.0, 2.0], "stress_GPa": [-3.92, -1.9, 0.0, 1.8, 3.49], "volume_change_per_unit_strain": 1.26, "band_gap_eV": [0.89, 1.015, 1.136, 0.965, 0.799], "rise_of_the_valence_top_beyond_its_mean_slope_meV": [97, 46, 0, 86, 169], "what_spin–orbit_coupling_would_add_to_that_rise_meV": [0, 0, 0, -14, -16], "charge_-2": {"change_in_formation_energy_meV": [-871, -421, 0, 137, 260], "mean_distance_from_Pt_to_its_6_nearest_Si_Å": [2.523, 2.537, 2.551, 2.566, 2.581], "mean_distance_from_an_empty_site_of_Si_to_its_neighbours_less_any_that_has_left_its_site_Å": [1.989, 2.001, 2.014, 2.027, 2.041]}}, "uniaxial_stress_along_[1 1 0]_unless_another_is_named": {"strain_%": [-1.0, 0.0, 1.0], "stress_GPa": [-1.76, 0.0, 1.7], "volume_change_per_unit_strain": 0.59, "band_gap_eV": [1.027, 1.136, 1.048], "rise_of_the_valence_top_beyond_its_mean_slope_meV": [74, 0, 40], "what_spin–orbit_coupling_would_add_to_that_rise_meV": [-13, 0, -5], "charge_-2": {"direction": ["[1 -1 0]", null, "[1 1 0]"], "change_in_formation_energy_meV": [-377, 0, -11], "mean_distance_from_Pt_to_its_6_nearest_Si_Å": [2.544, 2.551, 2.557], "mean_distance_from_an_empty_site_of_Si_to_its_neighbours_less_any_that_has_left_its_site_Å": [2.012, 2.014, 2.024]}}}, "run_times": ["HSE06 relaxation and search for lower states of the perfect supercell, in the DFT code (256 atoms): 30 s on one H200.", "HSE06 relaxation and search for lower states, in the DFT code (255 atoms): 46 s on one H100.", "HSE06 relaxations and searches for lower states under strain of the perfect supercell, in the DFT code, 2 runs (256 atoms): 59 to 105 s each on one H100.", "HSE06 relaxations and searches for lower states under strain of the perfect supercell, in the DFT code, 2 runs (256 atoms): 61 to 65 s each on one H200.", "HSE06 relaxations and searches for lower states under strain, in the DFT code (255 atoms): 332 s on one H100.", "DD-r²SCAN relaxation and search for lower states of the perfect supercell, in the DFT code (256 atoms): 62 s on one H200.", "DD-r²SCAN relaxation and search for lower states, in the DFT code (255 atoms): 76 s on one H100.", "r²SCAN relaxation and search for lower states of the perfect supercell, in the DFT code (256 atoms): 229 s on 16 vCPUs (AMD EPYC).", "r²SCAN relaxation and search for lower states, in the DFT code (255 atoms): 292 s on 16 vCPUs (AMD EPYC)."]}